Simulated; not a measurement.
{"material": "R3m Sb₂TeSe₂(0001) on Fm-3m SrO(100)", "family": "junctions of semiconductors and insulators", "design": {"substrate": "SrO", "film": "Sb2TeSe2", "fit": 1}, "method": "One abrupt interface between two stoichiometric slabs in vacuum, at 0 K, with the film strained to the substrate. Indices are on the axes of each space group's standard setting. Each crystal was relaxed beforehand in r²SCAN+rVV10 in VASP. The learned potential PET-MAD ranked its faces and endings, and with D3 chose the arrangement, and but for magnetic metals and some other magnets set the film's thinning and inner displacements and each slab's far face, which DFT holds as they are. r²SCAN+rVV10 in our DFT code (PAW, 480 eV, dipole correction) relaxed up to 6 Å on each side of the interface, and the same atoms of each slab alone, for up to three pairs of endings. The values are those of the pair with the highest work of separation less the cost of its two cuts, which is the potential's less what the bare slabs gain in DFT. Band edges are those of the unstrained bulk crystals in HSE06, plus any spin–orbit shift, lined up by the atoms' potentials in each slab's middle, and followed to the interface along any field there. The spin–orbit shifts of Sb₂TeSe₂ are HSE06's own, on that build. They're how far the whole zone's edges move, against the mean potential, when the coupling is turned on. The spin–orbit shifts of SrO are from r²SCAN in VASP. A bare slab's levels follow its field only until a band edge reaches the Fermi level, but the dipole follows it all the way, as the joined cell's levels do.", "check_against_measurements": {"summary": "The valence offsets were compared with published measurements on 103 pairs, whatever face was measured, and the conduction offsets on 40, many of them derived from measured gaps. They were 0.91 and 0.93 eV off (root mean square). Half of the valence offsets were within 0.38 eV, but 19 missed by over 1 eV, and the worst by 3.9 eV. Sorted afterwards, those with a face that is said to be made neutral by a partly filled plane, or with a warning of a field, did no better than predicting no change, and those with a gap of over 6 eV were about 1.2 eV off. The work and the dipole are unchecked. About a fifth of the library was added after this comparison: most of its magnets, ordered alloys and semimetals, every crystal of over 24 atoms, and those with Pr, Nd or a noble gas.", "properties": {"valence offset": {"bar": "missed, with a mean error in a change of 0.92 eV, against a bar of 0.35 and 1.76 for predicting no change", "least_change_taken_as_resolved": "0.95 eV"}, "conduction offset": {"bar": "missed, with a mean error in a change of 0.70 eV, against a bar of 0.35 and 1.42 for predicting no change", "least_change_taken_as_resolved": "0.95 eV"}}}, "known_limit": "Our DFT code often warns that a k-mesh, which is shifted off Γ, lacks the crystal's symmetry. For 107 bulk crystals with that warning, the HSE06 gaps were within 0.1 eV of VASP's. Its effect on the slabs is untested.", "warnings": ["Nothing tests how far the two crystals would react in time, or whether this interface could be grown. Other faces, endings or oxygen contents can give very different values."], "caution": "Some of these results are doubtful; see the notes after them.", "substrate": {"formula": "SrO", "space_group": "Fm-3m", "lattice_lengths_A": [5.149, 5.149, 5.149], "face": "(100)", "cells_in_the_ending": 1, "outer_planes_before_relaxing": "SrO, SrO at 2.6 Å", "on_the_relaxed_bare_face": "each element's outermost atom lies at a depth of 0.0 Å for Sr and 0.1 Å for O", "hse06_gap_eV": 4.77, "r2scan_rvv10_gap_without_spin_orbit_coupling_eV": 3.75, "spin_orbit_coupling_included": true, "bare_ionisation_energy_eV": 4.81, "bare_electron_affinity_eV": 0.04}, "film": {"formula": "Sb2TeSe2", "space_group": "R3m", "lattice_lengths_A": [4.113, 4.113, 29.757], "face": "(0001)", "cells_in_the_ending": 1, "outer_planes_before_relaxing": "Te, Sb at 1.8 Å", "on_the_relaxed_bare_face": "each element's outermost atom lies at a depth of 0.0 Å for Te, 1.7 Å for Sb and 3.5 Å for Se", "note": "The lattice lengths are the unstrained crystal's, and the bare levels the strained film's.", "hse06_gap_eV": 0.33, "r2scan_rvv10_gap_without_spin_orbit_coupling_eV": 0.57, "spin_orbit_coupling_included": true, "bare_ionisation_energy_eV": 4.93, "bare_electron_affinity_eV": 4.6}, "fit": "7 cells of Sb₂TeSe₂(0001) on 8 of SrO(100), with [10-10] along [011], in 106.0 Å² and 217 atoms; the film is strained by +2.2% and +1.1% in the plane and −1.6% along its normal", "values": {"valence_offset_eV": 0.36, "conduction_offset_eV": -4.08, "work_of_separation_J_per_m2": 0.34, "shortest_distance_across_A": 3.5, "interface_dipole_eV": 0.53, "alignment": "straddling (type I), with the lower conduction edge in Sb₂TeSe₂ and the higher valence edge in Sb₂TeSe₂"}, "standard_errors": {"valence_offset_eV": 0.11, "conduction_offset_eV": 0.11, "interface_dipole_eV": 0.11}, "definitions": {"valence_offset_eV": "The film's valence edge less the substrate's.", "conduction_offset_eV": "The film's conduction edge less the substrate's.", "work_of_separation_J_per_m2": "The energy to part the interface into two relaxed slabs, with the film still strained.", "shortest_distance_across_A": "The shortest distance between an atom of the substrate and one of the film.", "interface_dipole_eV": "How far joining raises the film's levels against the substrate's, from where a common vacuum level puts them.", "standard_errors": "Rough allowances for tied endings, a field in a slab, charge in r²SCAN's bands or a semimetal's gap on the k-mesh. They aren't statistical, and leave out the method's own error."}, "search": ["the learned potential PET-MAD, with D3's dispersion, relaxed 32 placings, and has a work of separation of 0.48 J/m² for this one", "SrO ends, before relaxing and in one cell of its face, in SrO, SrO at 2.6 Å", "Sb₂TeSe₂ ends, before relaxing and in one cell of its face, in Te, Sb at 1.8 Å"], "other_endings": [], "bonding": "shortest distance across 3.50 Å (Te–Sr, the film's atom first); contacts within 1.17 times their covalent radii and 0.7 Å of both atoms' shortest: Te–Sr 6.6 per nm² at 3.50–3.77 Å", "structure": {"cell_A": [[-7.282, 0.0, 0.0], [-3.641, -14.563, 0.0], [0.0, 0.0, 60.48]], "symbols": "Sr O Sr O Sr O Sr O Sr O Sr O Sr O Sr O Sr O Sr O Sr O Sr O Sr O Sr O Sr O Sr O Sr O Sr O Sr O Sr O Sr O Sr O Sr O Sr O Sr O Sr O Sr O Sr O Sr O Sr O Sr O Sr O Sr O Sr O Sr O Sr O Sr O Sr O Sr O Sr O Sr O Sr O Sr O Sr O Sr O Sr O Sr O Sr O Sr O Sr O Sr O Sr O Sr O Sr O Sr O Sr O Se Sb Se Sb Te Se Sb Se Sb Te Se Sb Se Sb Te Se Sb Se Sb Te Se Sb Se Sb Te Se Sb Se Sb Te Se Sb Se Sb Te Se Sb Se Sb Te Se Sb Se Sb Te Se Sb Se Sb Te Se Sb Se Sb Te Se Sb Se Sb Te Se Sb Se Sb Te Se Sb Se Sb Te Se Sb Se Sb Te Se Sb Se Sb Te Se Sb Se Sb Te Se Sb Se Sb Te Se Sb Se Sb Te Se Sb Se Sb Te Se Sb Se Sb Te", "substrate_atoms": 112, "positions_from_the_learned_potential_A": [[-7.28, -10.92, 7.63], [-5.46, -9.11, 7.7], [-5.46, -9.1, 10.18], [-7.28, -10.92, 10.18], [-7.28, -10.92, 12.76], [-5.46, -9.1, 12.76], [-5.46, -9.1, 15.33], [-7.28, -10.92, 15.33], [-7.28, -10.92, 17.91], [-5.46, -9.1, 17.91], [-5.46, -9.1, 20.5], [-7.28, -10.92, 20.47], [-7.28, -10.91, 23.08], [-5.45, -9.1, 22.94], [-7.28, -7.28, 7.63], [-5.46, -5.47, 7.7], [-5.46, -5.46, 10.18], [-7.28, -7.28, 10.18], [-7.28, -7.28, 12.76], [-5.46, -5.46, 12.76], [-5.46, -5.46, 15.33], [-7.28, -7.28, 15.33], [-7.28, -7.28, 17.91], [-5.46, -5.46, 17.91], [-5.45, -5.46, 20.5], [-7.28, -7.28, 20.46], [-7.28, -7.27, 23.07], [-5.45, -5.46, 22.94], [-7.28, -3.64, 7.63], [-5.46, -1.82, 7.7], [-5.46, -1.82, 10.18], [-7.28, -3.64, 10.18], [-7.28, -3.64, 12.76], [-5.46, -1.82, 12.76], [-5.46, -1.82, 15.33], [-7.28, -3.64, 15.33], [-7.28, -3.64, 17.91], [-5.46, -1.82, 17.91], [-5.46, -1.82, 20.5], [-7.28, -3.64, 20.46], [-7.28, -3.64, 23.06], [-5.45, -1.82, 22.94], [-3.64, -10.92, 7.63], [-9.1, -9.11, 7.7], [-9.1, -9.1, 10.18], [-3.64, -10.92, 10.18], [-3.64, -10.92, 12.76], [-9.1, -9.1, 12.76], [-9.1, -9.1, 15.33], [-3.64, -10.92, 15.33], [-3.64, -10.92, 17.91], [-9.1, -9.1, 17.91], [-9.11, -9.1, 20.5], [-3.64, -10.92, 20.47], [-3.64, -10.93, 23.09], [-9.09, -9.1, 22.94], [-3.64, -7.28, 7.63], [-1.82, -5.47, 7.7], [-1.82, -5.46, 10.18], [-3.64, -7.28, 10.18], [-3.64, -7.28, 12.76], [-1.82, -5.46, 12.76], [-1.82, -5.46, 15.33], [-3.64, -7.28, 15.33], [-3.64, -7.28, 17.91], [-1.82, -5.46, 17.91], [-1.83, -5.46, 20.5], [-3.64, -7.28, 20.47], [-3.64, -7.29, 23.12], [-1.81, -5.46, 22.94], [-3.64, -3.64, 7.63], [-1.82, -1.82, 7.7], [-1.82, -1.82, 10.18], [-3.64, -3.64, 10.18], [-3.64, -3.64, 12.76], [-1.82, -1.82, 12.76], [-1.82, -1.82, 15.33], [-3.64, -3.64, 15.33], [-3.64, -3.64, 17.91], [-1.82, -1.82, 17.91], [-1.83, -1.82, 20.5], [-3.64, -3.64, 20.47], [-3.64, -3.64, 23.12], [-1.81, -1.82, 22.94], [-7.28, -14.56, 7.63], [-5.46, -12.75, 7.7], [-5.46, -12.74, 10.18], [-7.28, -14.56, 10.18], [-3.64, 0.0, 12.76], [-5.46, -12.74, 12.76], [-5.46, -12.74, 15.33], [-3.64, 0.0, 15.33], [-3.64, 0.0, 17.91], [-5.46, -12.74, 17.91], [-5.46, -12.74, 20.5], [-7.28, -14.56, 20.47], [-7.28, -14.55, 23.11], [-5.45, -12.75, 22.94], [-3.64, -14.56, 7.63], [-9.1, -12.75, 7.7], [-9.1, -12.74, 10.18], [-3.64, -14.56, 10.18], [0.0, 0.0, 12.76], [-9.1, -12.74, 12.76], [-9.1, -12.74, 15.33], [0.0, 0.0, 15.33], [0.0, 0.0, 17.91], [-9.1, -12.74, 17.91], [-9.1, -12.74, 20.5], [-7.28, -0.0, 20.47], [-0.0, -0.01, 23.07], [-9.09, -12.74, 22.94], [-8.24, -5.63, 52.85], [-2.17, -7.71, 51.39], [-7.03, -7.71, 49.59], [-8.26, -5.62, 47.78], [-5.84, -5.62, 46.04], [-7.04, -7.71, 43.09], [-8.25, -5.63, 41.61], [-5.83, -5.63, 39.83], [-7.05, -7.71, 38.02], [-8.26, -5.62, 36.28], [-5.83, -5.63, 33.32], [-7.04, -7.71, 31.85], [-8.28, -5.62, 30.04], [-5.8, -9.81, 28.25], [-7.05, -7.7, 26.56], [-4.6, -7.71, 52.85], [-5.82, -9.79, 51.39], [-3.39, -9.79, 49.59], [-4.62, -7.71, 47.78], [-2.2, -7.7, 46.04], [-3.4, -9.79, 43.09], [-4.61, -7.71, 41.61], [-2.19, -7.71, 39.83], [-3.41, -9.79, 38.02], [-4.62, -7.7, 36.28], [-2.18, -7.71, 33.32], [-3.4, -9.79, 31.85], [-4.62, -7.71, 30.07], [-9.44, -11.84, 28.25], [-3.42, -9.79, 26.52], [-4.6, -11.87, 52.85], [-5.82, -13.95, 51.39], [-10.67, -13.95, 49.59], [-4.62, -11.87, 47.78], [-9.48, -11.87, 46.04], [-10.68, -13.95, 43.09], [-4.61, -11.87, 41.61], [-9.47, -11.87, 39.83], [-10.69, -13.95, 38.02], [-4.62, -11.87, 36.28], [-9.47, -11.87, 33.32], [-10.68, -13.95, 31.85], [-4.63, -11.87, 30.05], [-5.8, -1.45, 28.25], [-10.69, -13.94, 26.55], [-8.24, -9.79, 52.85], [-9.46, -11.87, 51.39], [-7.03, -11.87, 49.59], [-8.26, -9.79, 47.78], [-5.84, -9.79, 46.04], [-7.04, -11.87, 43.09], [-8.25, -9.79, 41.61], [-5.83, -9.79, 39.83], [-7.05, -11.87, 38.02], [-8.26, -9.79, 36.28], [-5.83, -9.79, 33.32], [-7.04, -11.87, 31.85], [-8.28, -9.78, 30.05], [-5.81, -13.97, 28.25], [-7.06, -11.87, 26.53], [-0.95, -1.47, 52.85], [-2.17, -3.55, 51.39], [-7.03, -3.55, 49.59], [-0.98, -1.46, 47.78], [-5.84, -1.46, 46.04], [-7.04, -3.55, 43.09], [-0.97, -1.47, 41.61], [-5.83, -1.47, 39.83], [-7.05, -3.54, 38.02], [-0.98, -1.46, 36.28], [-5.83, -1.47, 33.32], [-7.04, -3.55, 31.85], [-0.99, -1.47, 30.04], [-5.79, -5.63, 28.26], [-7.04, -3.55, 26.56], [-8.24, -13.95, 52.85], [-5.82, -1.47, 51.39], [-3.39, -1.46, 49.59], [-8.26, -13.95, 47.78], [-5.84, -13.95, 46.04], [-3.4, -1.47, 43.09], [-8.25, -13.95, 41.61], [-5.83, -13.95, 39.83], [-3.41, -1.46, 38.02], [-8.26, -13.95, 36.28], [-5.83, -13.95, 33.32], [-3.4, -1.47, 31.85], [-8.27, -13.94, 30.06], [-2.17, -3.55, 28.25], [-3.42, -1.47, 26.5], [-4.6, -3.55, 52.85], [-5.82, -5.63, 51.39], [-3.39, -5.63, 49.59], [-4.62, -3.54, 47.78], [-2.2, -3.54, 46.04], [-3.4, -5.63, 43.09], [-4.61, -3.55, 41.61], [-2.19, -3.55, 39.83], [-3.41, -5.62, 38.02], [-4.62, -3.54, 36.28], [-2.18, -3.55, 33.32], [-3.4, -5.63, 31.85], [-4.62, -3.54, 30.07], [-2.17, -7.68, 28.24], [-3.43, -5.62, 26.5]], "relaxed_positions_A": [[-7.28, -10.92, 7.63], [-5.46, -9.11, 7.7], [-5.46, -9.1, 10.18], [-7.28, -10.92, 10.18], [-7.28, -10.92, 12.76], [-5.46, -9.1, 12.76], [-5.46, -9.1, 15.33], [-7.28, -10.92, 15.33], [-7.28, -10.92, 17.91], [-5.46, -9.1, 17.91], [-5.46, -9.1, 20.48], [-7.28, -10.92, 20.5], [-7.29, -10.91, 23.03], [-5.46, -9.1, 22.96], [-7.28, -7.28, 7.63], [-5.46, -5.47, 7.7], [-5.46, -5.46, 10.18], [-7.28, -7.28, 10.18], [-7.28, -7.28, 12.76], [-5.46, -5.46, 12.76], [-5.46, -5.46, 15.33], [-7.28, -7.28, 15.33], [-7.28, -7.28, 17.91], [-5.46, -5.46, 17.91], [-5.46, -5.46, 20.48], [-7.28, -7.28, 20.5], [-7.29, -7.27, 23.02], [-5.46, -5.46, 22.96], [-7.28, -3.64, 7.63], [-5.46, -1.82, 7.7], [-5.46, -1.82, 10.18], [-7.28, -3.64, 10.18], [-7.28, -3.64, 12.76], [-5.46, -1.82, 12.76], [-5.46, -1.82, 15.33], [-7.28, -3.64, 15.33], [-7.28, -3.64, 17.91], [-5.46, -1.82, 17.91], [-5.46, -1.82, 20.48], [-7.28, -3.64, 20.5], [-7.29, -3.64, 23.02], [-5.46, -1.82, 22.96], [-3.64, -10.92, 7.63], [-9.1, -9.11, 7.7], [-9.1, -9.1, 10.18], [-3.64, -10.92, 10.18], [-3.64, -10.92, 12.76], [-9.1, -9.1, 12.76], [-9.1, -9.1, 15.33], [-3.64, -10.92, 15.33], [-3.64, -10.92, 17.91], [-9.1, -9.1, 17.91], [-9.11, -9.1, 20.48], [-3.64, -10.92, 20.5], [-3.65, -10.94, 23.04], [-9.1, -9.1, 22.96], [-3.64, -7.28, 7.63], [-1.82, -5.47, 7.7], [-1.82, -5.46, 10.18], [-3.64, -7.28, 10.18], [-3.64, -7.28, 12.76], [-1.82, -5.46, 12.76], [-1.82, -5.46, 15.33], [-3.64, -7.28, 15.33], [-3.64, -7.28, 17.91], [-1.82, -5.46, 17.91], [-1.83, -5.46, 20.48], [-3.64, -7.28, 20.51], [-3.65, -7.29, 23.06], [-1.82, -5.46, 22.96], [-3.64, -3.64, 7.63], [-1.82, -1.82, 7.7], [-1.82, -1.82, 10.18], [-3.64, -3.64, 10.18], [-3.64, -3.64, 12.76], [-1.82, -1.82, 12.76], [-1.82, -1.82, 15.33], [-3.64, -3.64, 15.33], [-3.64, -3.64, 17.91], [-1.82, -1.82, 17.91], [-1.83, -1.82, 20.48], [-3.64, -3.64, 20.51], [-3.65, -3.64, 23.06], [-1.82, -1.82, 22.96], [-7.28, -14.56, 7.63], [-5.46, -12.75, 7.7], [-5.46, -12.74, 10.18], [-7.28, -14.56, 10.18], [-3.64, 0.0, 12.76], [-5.46, -12.74, 12.76], [-5.46, -12.74, 15.33], [-3.64, 0.0, 15.33], [-3.64, 0.0, 17.91], [-5.46, -12.74, 17.91], [-5.46, -12.74, 20.48], [-7.28, -14.56, 20.51], [-7.29, -14.55, 23.05], [-5.46, -12.74, 22.96], [-3.64, -14.56, 7.63], [-9.1, -12.75, 7.7], [-9.1, -12.74, 10.18], [-3.64, -14.56, 10.18], [0.0, 0.0, 12.76], [-9.1, -12.74, 12.76], [-9.1, -12.74, 15.33], [0.0, 0.0, 15.33], [0.0, 0.0, 17.91], [-9.1, -12.74, 17.91], [-9.1, -12.74, 20.48], [-7.28, -0.0, 20.5], [-0.0, -0.01, 23.02], [-9.1, -12.74, 22.96], [-8.23, -5.63, 52.83], [-2.17, -7.71, 51.37], [-7.03, -7.7, 49.57], [-8.26, -5.62, 47.75], [-5.83, -5.62, 46.02], [-7.03, -7.71, 43.06], [-8.25, -5.62, 41.59], [-5.83, -5.62, 39.81], [-7.04, -7.7, 37.99], [-8.26, -5.62, 36.25], [-5.82, -5.63, 33.3], [-7.04, -7.7, 31.83], [-8.27, -5.62, 30.0], [-5.79, -9.82, 28.21], [-7.03, -7.72, 26.5], [-4.59, -7.71, 52.83], [-5.81, -9.79, 51.37], [-3.39, -9.78, 49.57], [-4.61, -7.7, 47.75], [-2.19, -7.7, 46.02], [-3.39, -9.79, 43.06], [-4.61, -7.7, 41.59], [-2.19, -7.7, 39.81], [-3.4, -9.78, 37.99], [-4.62, -7.7, 36.25], [-2.18, -7.71, 33.3], [-3.4, -9.78, 31.83], [-4.61, -7.71, 30.02], [-9.44, -11.83, 28.21], [-3.39, -9.77, 26.45], [-4.59, -11.87, 52.83], [-5.81, -13.95, 51.37], [-10.67, -13.94, 49.57], [-4.61, -11.86, 47.75], [-9.47, -11.86, 46.02], [-10.68, -13.95, 43.06], [-4.61, -11.86, 41.59], [-9.47, -11.86, 39.81], [-10.68, -13.94, 37.99], [-4.62, -11.86, 36.25], [-9.46, -11.87, 33.3], [-10.68, -13.94, 31.83], [-4.62, -11.88, 30.01], [-5.78, -1.44, 28.2], [-10.67, -13.93, 26.49], [-8.23, -9.79, 52.83], [-9.45, -11.87, 51.37], [-7.03, -11.86, 49.57], [-8.26, -9.78, 47.75], [-5.83, -9.78, 46.02], [-7.03, -11.87, 43.06], [-8.25, -9.78, 41.59], [-5.83, -9.78, 39.81], [-7.04, -11.86, 37.99], [-8.26, -9.78, 36.25], [-5.82, -9.79, 33.3], [-7.04, -11.86, 31.83], [-8.27, -9.77, 30.01], [-5.81, -13.98, 28.22], [-7.03, -11.89, 26.47], [-0.95, -1.47, 52.83], [-2.17, -3.54, 51.37], [-7.03, -3.54, 49.57], [-0.97, -1.46, 47.75], [-5.83, -1.46, 46.02], [-7.03, -3.55, 43.06], [-0.97, -1.46, 41.59], [-5.83, -1.46, 39.81], [-7.04, -3.54, 37.99], [-0.98, -1.46, 36.25], [-5.82, -1.46, 33.3], [-7.04, -3.54, 31.83], [-0.99, -1.47, 30.0], [-5.78, -5.63, 28.2], [-7.03, -3.54, 26.51], [-8.23, -13.95, 52.83], [-5.81, -1.46, 51.37], [-3.39, -1.46, 49.57], [-8.26, -13.94, 47.75], [-5.83, -13.94, 46.02], [-3.39, -1.46, 43.06], [-8.25, -13.94, 41.59], [-5.83, -13.95, 39.81], [-3.4, -1.46, 37.99], [-8.26, -13.94, 36.25], [-5.82, -13.95, 33.3], [-3.4, -1.46, 31.83], [-8.26, -13.94, 30.02], [-2.17, -3.55, 28.23], [-3.4, -1.48, 26.44], [-4.59, -3.55, 52.83], [-5.81, -5.63, 51.37], [-3.39, -5.62, 49.57], [-4.61, -3.54, 47.75], [-2.19, -3.54, 46.02], [-3.39, -5.63, 43.06], [-4.61, -3.54, 41.59], [-2.19, -3.54, 39.81], [-3.4, -5.62, 37.99], [-4.62, -3.54, 36.25], [-2.18, -3.55, 33.3], [-3.4, -5.62, 31.83], [-4.61, -3.54, 30.03], [-2.17, -7.68, 28.22], [-3.4, -5.62, 26.43]], "largest_force_eV_per_A": 0.017}, "notes_on_the_results": {"warnings": ["The slab of Sb₂TeSe₂ carries a field, by which its levels are put 0.74 eV lower at the interface than in its middle. The values are less sure for that.", "In the slab of Sb₂TeSe₂, the elements' potentials have shifted from the bulk's by amounts that differ by 0.28 eV, and their mean places its edges.", "Alone, the slab of Sb₂TeSe₂ has states deep in its gap, as a face that isn't fully reconstructed does. Its bare levels, the dipole and the work may therefore be far from a real surface's, and so may the line-up where the crystals hardly bond.", "Spin–orbit coupling may close or invert Sb₂TeSe₂'s gap, so its edges may be out by a few tenths of an eV.", "The comparison with measurements had no search of the whole zone, and took every spin–orbit shift from r²SCAN, so it doesn't test how the edges of Sb₂TeSe₂ are found here."]}, "run_times": ["structure search with the learned potential PET-MAD and D3 (217 atoms): 132 s on 16 vCPUs (Intel Xeon).", "r²SCAN+rVV10 potentials and edges of a bulk crystal in our DFT code, 2 runs (2 to 5 atoms): 6 s each on 16 vCPUs (AMD EPYC, Intel Xeon).", "HSE06 band edges of a bulk crystal in our DFT code, 2 runs (2 to 5 atoms): 6 to 21 s each on 16 vCPUs (Intel Xeon).", "r²SCAN+rVV10 relaxation of a slab in our DFT code, 3 runs (105 to 217 atoms): 67 to 1,609 s each on 16 vCPUs (AMD EPYC, Intel Xeon).", "r²SCAN+rVV10 single point of a slab in our DFT code (217 atoms): 583 s on 60 vCPUs (Intel Xeon).", "r²SCAN+rVV10 single point of a slab in our DFT code, 2 runs (105 to 112 atoms): 34 to 198 s each on 16 vCPUs (AMD EPYC, Intel Xeon).", "r²SCAN+rVV10 single point of a slab in our DFT code, with no result as it stopped with an error, 2 runs: 1,019 to 1,384 s each on 16 vCPUs (Intel Xeon).", "HSE06 band edges of SrO, at listed points and over the zone, in our DFT code (2 atoms): 7 s on 16 vCPUs (Intel Xeon).", "HSE06 band edges of Sb₂TeSe₂, at listed points and over the zone, in our DFT code (5 atoms): 22 s on 16 vCPUs (Intel Xeon).", "HSE06 band edges of Sb₂TeSe₂ over the zone, without and with spin–orbit coupling, each started from r²SCAN, in our DFT code (5 atoms): 251 s on 16 vCPUs (Intel Xeon)."]}